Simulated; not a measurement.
{"material": "amorphous Si₄₉La₂₉Sc₂₂ oxynitride with 12% N", "family": "silicate, aluminate and oxynitride glasses", "design": {"Al": 0, "Mg": 0, "Sr": 0, "La": 29, "Y": 0, "Sc": 22, "Ta": 0, "Ti": 0, "nitrogen": 12}, "nominal_atomic_percent": {"Si": 18.52, "La": 10.96, "Sc": 8.31, "O": 54.74, "N": 7.46}, "method": "One small cell of this glass, which a learned potential quenched from the melt. r²SCAN in the DFT code relaxed the atoms without spin, in a cell whose volume the potential had set, and HSE06 was run on the result. A gap lies between a cell's highest filled and lowest empty levels at Γ, so tail and defect states count. The formation energy is from the elements' crystals and O₂ and N₂ molecules, with no correction. The quench is many orders of magnitude faster than any real melt's, and the glass has no hydrogen or pores, so a deposited film may be denser or lighter. This composition may crystallise, unmix or lose nitrogen when it is really melted.", "check_against_measurements": "None of these values has been checked against measurements.", "atoms_in_the_cell": {"La": 9, "N": 6, "O": 45, "Sc": 7, "Si": 15}, "shows_crystalline_order": false, "formation_energy_ev_per_atom": -3.111, "r2scan_gap_ev": 3.83, "hse06_gap_ev": 5.022, "relaxation": {"converged": true, "steps": 8, "energy_change_ev": -0.116, "largest_force_left_ev_per_angstrom": 0.038}, "structure_from_the_learned_potential": {"cubic_cell_side_angstrom": 10.4, "positions_angstrom": {"La": [[8.044, 4.941, 2.662], [5.022, 9.264, 1.561], [0.921, 8.57, 2.341], [1.363, 4.733, 0.677], [9.628, 7.015, 5.771], [4.916, 7.417, 4.928], [2.779, 5.658, 7.405], [6.591, 3.582, 6.642], [4.117, 0.004, 7.68]], "N": [[8.889, 10.241, 9.545], [0.587, 9.058, 5.023], [4.94, 1.273, 1.752], [4.131, 4.021, 1.811], [9.993, 1.432, 4.867], [8.354, 9.346, 5.174]], "O": [[7.292, 1.819, 0.289], [5.095, 2.92, 9.897], [1.249, 5.943, 5.382], [7.208, 1.685, 5.03], [3.425, 5.323, 4.16], [4.85, 5.559, 9.873], [6.494, 8.638, 3.389], [5.188, 0.256, 9.769], [9.625, 8.028, 0.197], [2.288, 2.204, 1.068], [2.357, 4.01, 9.054], [10.004, 7.447, 7.936], [3.015, 8.91, 3.724], [2.554, 0.405, 5.7], [8.493, 2.42, 2.772], [2.22, 9.289, 8.915], [1.612, 3.178, 6.73], [5.013, 5.615, 6.851], [10.248, 3.989, 8.698], [5.439, 3.537, 4.261], [6.772, 4.385, 0.862], [8.18, 2.175, 8.102], [9.128, 9.737, 2.699], [7.606, 5.077, 8.524], [0.762, 10.38, 0.741], [4.921, 1.993, 6.561], [9.397, 5.095, 0.584], [5.495, 9.83, 5.575], [1.282, 1.633, 9.004], [1.234, 3.828, 3.68], [3.065, 8.251, 6.237], [7.113, 10.258, 7.489], [9.747, 0.015, 7.173], [5.754, 5.879, 3.187], [1.362, 6.214, 2.657], [3.251, 2.007, 3.613], [6.729, 7.753, 6.556], [7.27, 9.459, 1.019], [3.042, 8.264, 0.831], [7.416, 7.663, 9.465], [8.473, 3.935, 4.914], [8.802, 7.247, 3.466], [1.985, 6.684, 9.445], [10.099, 2.345, 0.532], [4.367, 7.923, 8.814]], "Sc": [[5.947, 6.572, 8.466], [1.571, 2.209, 4.937], [8.445, 3.456, 9.786], [5.158, 1.491, 4.7], [0.23, 9.148, 8.945], [8.759, 0.885, 1.353], [9.055, 6.315, 9.351]], "Si": [[1.758, 5.312, 3.967], [2.948, 7.987, 9.629], [8.592, 2.329, 4.411], [2.285, 9.26, 5.184], [9.84, 10.261, 5.472], [8.11, 8.755, 3.528], [8.448, 0.585, 8.103], [3.644, 2.316, 2.059], [4.717, 4.639, 3.333], [1.052, 1.47, 0.241], [5.682, 1.549, 0.213], [6.949, 9.334, 6.162], [1.19, 3.149, 8.292], [5.214, 4.309, 0.393], [8.194, 8.859, 10.265]]}}, "structure_relaxed_by_dft": {"cubic_cell_side_angstrom": 10.4, "positions_angstrom": {"La": [[8.049, 4.932, 2.647], [5.031, 9.243, 1.513], [0.909, 8.575, 2.336], [1.405, 4.792, 0.614], [9.592, 6.956, 5.745], [4.918, 7.431, 4.905], [2.79, 5.688, 7.376], [6.604, 3.568, 6.649], [4.093, 10.396, 7.665]], "N": [[8.906, 10.233, 9.511], [0.583, 9.028, 5.021], [4.931, 1.26, 1.717], [4.18, 3.997, 1.815], [9.99, 1.412, 4.834], [8.338, 9.33, 5.179]], "O": [[7.307, 1.798, 0.269], [5.107, 2.912, 9.888], [1.25, 5.93, 5.377], [7.218, 1.693, 5.082], [3.432, 5.324, 4.164], [4.869, 5.56, 9.893], [6.482, 8.639, 3.365], [5.215, 0.248, 9.729], [9.658, 8.056, 0.156], [2.268, 2.271, 1.09], [2.428, 4.013, 8.994], [9.999, 7.426, 7.907], [3.0, 8.908, 3.724], [2.537, 0.381, 5.708], [8.427, 2.403, 2.793], [2.178, 9.281, 8.919], [1.555, 3.131, 6.735], [5.028, 5.642, 6.868], [10.314, 4.021, 8.777], [5.453, 3.537, 4.284], [6.817, 4.357, 0.813], [8.232, 2.205, 8.104], [9.106, 9.717, 2.707], [7.623, 5.097, 8.515], [0.764, 0.045, 0.857], [4.877, 1.998, 6.56], [9.41, 5.131, 0.574], [5.488, 9.842, 5.568], [1.281, 1.656, 9.064], [1.244, 3.81, 3.709], [3.058, 8.229, 6.235], [7.124, 10.297, 7.476], [9.755, 0.024, 7.152], [5.769, 5.858, 3.187], [1.362, 6.197, 2.657], [3.271, 1.989, 3.62], [6.699, 7.781, 6.574], [7.299, 9.478, 1.006], [3.01, 8.28, 0.843], [7.425, 7.658, 9.491], [8.49, 3.942, 4.906], [8.748, 7.224, 3.475], [1.962, 6.677, 9.463], [10.056, 2.367, 0.564], [4.331, 7.912, 8.84]], "Sc": [[5.944, 6.584, 8.481], [1.564, 2.19, 4.948], [8.47, 3.455, 9.814], [5.15, 1.496, 4.709], [0.192, 9.123, 8.834], [8.737, 0.887, 1.391], [9.054, 6.318, 9.351]], "Si": [[1.762, 5.303, 3.964], [2.909, 7.998, 9.65], [8.586, 2.332, 4.425], [2.278, 9.24, 5.186], [9.828, 10.236, 5.448], [8.091, 8.743, 3.535], [8.463, 0.609, 8.096], [3.65, 2.307, 2.065], [4.723, 4.626, 3.346], [1.025, 1.511, 0.295], [5.692, 1.537, 0.187], [6.939, 9.355, 6.173], [1.219, 3.15, 8.309], [5.245, 4.292, 0.388], [8.216, 8.872, 10.251]]}}, "run_times": ["a learned potential's quench at 7 K/ps in LAMMPS, 4 melts to a run, 4 runs (397 to 402 atoms): 2,576 to 5,337 s each on 4 vCPUs (AMD EPYC, Intel Xeon).", "a learned potential's quench of 6 small cells in LAMMPS (82 atoms): 273 s on 4 vCPUs (AMD EPYC).", "r²SCAN relaxation, 6 runs (77 to 82 atoms): 35 to 75 s each on 16 vCPUs (AMD EPYC).", "r²SCAN single point, 6 runs (77 to 82 atoms): 11 to 13 s each on 16 vCPUs (AMD EPYC, Intel Xeon).", "HSE06 single point, 6 runs (77 to 82 atoms): 21 to 33 s each on 16 vCPUs (AMD EPYC, Intel Xeon)."]}